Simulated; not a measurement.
{"film": "amorphous In–Ga–Zn oxide (In:Ga:Zn = 2:1:2)", "defect": "one added O", "series": "Added O atoms in amorphous In–Ga–Zn oxide (In:Ga:Zn = 2:1:2), from site to site", "method": "Plane-wave PAW DFT in our DFT code, at the one k-point (¼, ¼, ¼) and at the film's own fixed lattice. r²SCAN found the structures, with the middle of a smooth cutoff at 330 eV in the searches and then at 540 eV. HSE06, DD-PBE0 and HISS are single points at those structures, at 510 eV. DD-PBE0 has 1/ε∞ = 0.265 of exact exchange, by the film's calculated ε∞, and HISS is a double range-separated hybrid. An even number of electrons was relaxed without spin, and then tested for a lower magnetic state in r²SCAN, but in the hybrids only at a peroxide's saddles with a narrow gap. \"HSE06, relaxed\" is no single point, but has each structure converged again in HSE06. At each charge DFT relaxed starting structures about the site. Where a first round of those gave a form of the wanted sort, with an even number of electrons, a learned potential proposed more. The lowest form of that sort was taken, which needn't be the lowest in the cell. Where hops were searched, it then settled, step by step, into any lower minimum that it reaches with its charge kept, either over less than 0.2 eV or, if that minimum is no hop away, by a way no higher than its lowest hop. The film wasn't annealed about it. At −2 the added O is an oxide ion like the rest, and is taken to be the one that is left over when all O are matched to the perfect film's sites by the least movement. At 0 two O are bonded, as a peroxide. The first starts lay within about 3.5 Å of the chosen O, and were followed wherever they relaxed to. The charge −1, which has one hole within 4.2 Å of the added O, was searched from their forms. A single hole counts as trapped if two atoms have at least 0.45 of its spin in r²SCAN, by Hirshfeld's moments. r²SCAN tends to spread a hole, and to distort the film too little about it. It may find none where a hybrid would, and the hybrids' single points may bind one too weakly. That, or a missed form, would make the correlation energy U too low. So a hole was also relaxed in HSE06 directly, with the metals pushed back from one O near the defect, and the spin set there. It began from r²SCAN's lowest minimum, or from the form with no hole, and r²SCAN's starts may include its result. In \"HSE06, relaxed\", levels and comparisons between sites take the lower of the two forms, unless that hole went over 4.2 Å away. Where it's over 0.1 eV the lower, those comparisons leave out the other methods' values that involve this charge, as a film's means always do. They leave out those values in every method where HSE06's hole didn't stay at the defect, and r²SCAN's lies over 0.2 eV above one that spread or went elsewhere. A hop moves the defect by over 1.5 Å, or changes which anions are bonded to each other. It keeps its charge all the way, and in r²SCAN has a barrier back of at least 0.15 eV. Ways on which the charge leaves for a band weren't aimed at, and don't count. An oxide ion often moves by pushing on the next, so any O within 3 Å of it may make that move. But where the spare's own place moves no more than 1.5 Å, it's called a rearrangement, and isn't ranked among the ion's hops. A peroxide's paths were searched without spin, so a lower one on which its two holes part would be missed. A hop's barrier is r²SCAN's highest saddle over the start, with no zero-point energy or correction for images. Where it has several, those within 0.1 eV of that one were tested too, and some lower ones, as where its prefactor is large. So was every saddle at which a peroxide's bond is over 1.6 Å long, or shared with a third O, as the hybrids raise those. Its rate adds the waiting time over any of them that lengthens the wait by a quarter or more in some method. An untested one may still be the slowest. A rate is along that one way, and counts no time in any minimum but the start. A hop's end may fall further. A single hop may be undone, so these aren't the activation energies of diffusion. Climbing-image nudged elastic bands (NEBs) ran towards the likeliest neighbouring minima. A saddle was sought at each hump, and any that converged was relaxed down both sides, until saddles, or NEBs with no hump, joined the two ends, or a few rounds had run. The lowest hops found are given, with each sort of end in turn. Rates are from harmonic transition-state theory with quantum modes and no thermal expansion, times Skodje and Truhlar's tunnelling factor for a parabolic barrier. A prefactor is one saddle's rate divided by exp(−barrier/kT), so it includes the zero-point energy, which the barrier leaves out. Every method's rate has r²SCAN's prefactor, in which any other mode within 15 cm⁻¹ of zero counts as 15. The modes are the whole cell's, at the lower cutoff. Structures and charges are r²SCAN's. A way that was still unjoined after a few rounds of NEBs was dropped, unless those put it under every joined hop, in which case more were run. In, Ga and Zn count as bonded to O, F or N within 2.65, 2.35 and 2.5 Å, and to Cl within 0.35 more. Two anions are bonded within 2.1 Å, or 2.3 with Cl. A metal's count of O leaves out an added O₂. Its bond to O is broken or made if it passes that length by 0.15 Å on both sides.", "film's_making": "The film is modelled by 7 cubic, periodic and stoichiometric cells of 161 atoms, with no surface and no hydrogen of their own. A learned potential cooled each from a melt, at 10 K/ps from 1,900 to 700 K, at no pressure. 1 more of this film's cells was dropped for beginning to crystallise. r²SCAN relaxed the cells to zero pressure, though a cube keeps a shear stress of about 1 GPa, and aged them: it put a vacancy (neutral, and +2) or a proton at each O, or a hydride beside each metal atom, relaxed, undid that and relaxed again, and kept any form that was over 0.04 eV lower with no O–O or metal–metal bond. A wider search can still find lower ones. A sputtered or ALD film isn't made so, and its structure may differ.", "known_errors": "At 14 sites of seven such defects in two compositions, r²SCAN's search was repeated with about twice the starts and paths. Two, of F and Cl in an O's place, found lower starts and hadn't ended. Of the others' 14 lowest barriers, eight stayed within 0.05 eV, and six fell, by 3 to 23%, so a lower hop is often missed. Converged again in cells four times as large, in r²SCAN at the lower cutoff, 13 barriers moved by 0.06 eV (root mean square; 4% of their mean), and one of them by about 20%. Another, which moves 26 atoms, didn't converge there. At the same structures, 94 r²SCAN barriers, none of them O₂'s, differed in VASP by 0.05 eV (root mean square; 4% of their mean), and the oxide ion's by 9%. Against the RPA at the same structures, 131 barriers of F, Cl, N₂ and the oxide ion differed by 8% in r²SCAN, 4% in HSE06, 5% in DD-PBE0 and 14% in HISS (root mean squares, over their mean of 1.3 eV). But 31 of a peroxide were on average 5% under the RPA's in r²SCAN, and 28% over it in HSE06, 33% in DD-PBE0 and 55% in HISS. These defects' prefactors weren't tested, and nor was the harmonic approximation.", "lab_check": "We know of no measured barrier or rate that is surely this defect's, so these values are unchecked.", "cell": {"atoms": "In28 Ga14 Zn28 O91", "side_Å": 12.72, "film's_density_g/cm³": 6.03}, "site": "cell 4, site 157, an O that was chosen at random, apart from its cell's others", "charges": [{"charge": "−2", "start": {"it_is": "an oxide ion", "its_anions": [{"atom": "O", "its_metals_(and_how_many_O_each_has)": "Zn at 1.92 Å (4 O), Ga at 1.93 Å (5 O), In at 2.15 Å (6 O), Ga at 2.27 Å (5 O)", "Bader_charge_e": -1.31}]}, "search": "43 relaxations at neighbouring places, 35 NEBs and 31 saddles, some of which may be the same", "hops": [{"hop": "the spare oxide ion moves on", "the_spare's_place_moves,_whichever_O_takes_it,_by_Å": 5.32, "saddles_on_the_way": 2, "film's_change": {"furthest_move": "O by 1.74 Å", "move_over_0.5_Å": "2 O and 1 Zn", "bonds_broken": "1 In–O, 1 Ga–O and 1 Zn–O", "bonds_made": "1 In–O, 1 Ga–O and 1 Zn–O"}, "saddle": {"its_unstable_mode_moves_most": "O", "moving_O's_metals": "Zn at 1.95 Å (5 O), Zn at 1.96 Å (4 O), In at 2.21 Å (6 O), In at 2.65 Å (6 O)", "atoms_within_3.5_Å_of_the_moving_O_xyz": "O 0.00 0.00 0.00; Zn 1.65 -1.04 0.04; Zn 0.20 1.83 -0.68; In -2.17 0.07 0.41; O -1.25 2.21 0.55; In 0.41 -0.50 2.57; Ga -0.59 -2.13 -1.54; O -1.82 -1.99 -0.15; O 0.81 -2.23 1.50; O 2.40 -0.05 1.64; O -1.61 0.18 2.44; O 0.79 1.55 -2.51; O 1.20 -2.49 -1.33; O 2.26 2.33 -0.36; O 2.99 -0.38 -1.37; Zn -0.74 2.11 2.46; Ga 2.47 1.78 1.37; Zn -0.93 -3.06 1.19", "imaginary_wavenumber_cm⁻¹": 120}, "end": {"it_is": "an oxide ion", "its_anions": [{"atom": "O", "its_metals_(and_how_many_O_each_has)": "Zn at 1.88 Å (4 O), Ga at 1.91 Å (5 O), Zn at 2.09 Å (5 O), In at 2.34 Å (6 O)", "Bader_charge_e": -1.29}]}, "end_over_the_start_eV": {"r²SCAN": 0.14, "HSE06": 0.09, "DD-PBE0": 0.08, "HISS": -0.04, "HSE06, relaxed": 0.1}, "barrier_eV": {"r²SCAN": 0.3, "HSE06": 0.29, "DD-PBE0": 0.29, "HISS": 0.25, "HSE06, relaxed": 0.28}, "barrier's_range_across_methods": {"eV": 0.05, "percent_of_their_mean": 18}, "zero-point_change_eV": 0.01, "other_saddles_that_slow_it": [{"over_r²SCAN's_highest_eV": {"r²SCAN": -0.08, "HSE06": -0.12, "DD-PBE0": -0.12, "HISS": -0.19}, "imaginary_wavenumber_cm⁻¹": 93, "zero-point_change_eV": 0.03, "prefactor_THz": {"100 °C": 0.21, "250 °C": 0.25, "400 °C": 0.27}}], "rates": {"100 °C": {"prefactor_THz": 1.7, "log10_of_the_rate_per_second": {"r²SCAN": 8.0, "HSE06": 8.2, "DD-PBE0": 8.3, "HISS": 8.9, "HSE06, relaxed": 8.4}, "range_in_decades": 0.9}, "250 °C": {"prefactor_THz": 1.9, "log10_of_the_rate_per_second": {"r²SCAN": 9.1, "HSE06": 9.3, "DD-PBE0": 9.3, "HISS": 9.8, "HSE06, relaxed": 9.4}, "range_in_decades": 0.8}, "400 °C": {"prefactor_THz": 2.0, "log10_of_the_rate_per_second": {"r²SCAN": 9.6, "HSE06": 9.8, "DD-PBE0": 9.9, "HISS": 10.3, "HSE06, relaxed": 9.9}, "range_in_decades": 0.7}}, "notes": ["Its rates count the other saddle given too, while the barrier and the prefactor beside them are those of r²SCAN's highest alone. A height over it is from single points at both saddles, as the search left them, with spin tested only at a narrow gap. Relaxed HSE06 takes HSE06's."]}, {"hop": "the spare oxide ion moves on", "the_spare's_place_moves,_whichever_O_takes_it,_by_Å": 2.98, "saddles_on_the_way": 3, "film's_change": {"furthest_move": "O by 2.24 Å", "move_over_0.5_Å": "7 O, 1 Zn and 1 In", "bonds_broken": "2 In–O, 1 Ga–O and 4 Zn–O", "bonds_made": "2 In–O, 1 Ga–O and 4 Zn–O"}, "saddle": {"its_unstable_mode_moves_most": "O", "moving_O's_metals": "Zn at 2.00 Å (4 O), In at 2.04 Å (5 O), Zn at 2.08 Å (6 O)", "atoms_within_3.5_Å_of_the_moving_O_xyz": "O 0.00 0.00 0.00; Zn 1.53 1.15 0.57; In -0.62 -0.33 1.92; Zn -1.28 -0.91 -1.35; Zn 1.23 0.19 -2.24; O -0.63 0.84 -2.37; O 0.39 -2.15 1.45; Ga 1.08 -2.38 -0.25; O 0.47 1.78 2.05; O -2.74 0.07 -0.27; In -1.80 1.89 -0.98; O 0.88 -1.84 -2.01; O 2.55 0.93 -1.01; O -1.99 -2.54 -0.50; O 2.57 0.11 2.19; O -0.63 3.36 -0.17", "imaginary_wavenumber_cm⁻¹": 120}, "end": {"it_is": "an oxide ion", "its_anions": [{"atom": "O", "its_metals_(and_how_many_O_each_has)": "In at 2.01 Å (5 O), Zn at 2.05 Å (4 O), Zn at 2.16 Å (6 O), In at 2.21 Å (5 O)", "Bader_charge_e": -1.27}]}, "end_over_the_start_eV": {"HSE06": 0.85, "DD-PBE0": 0.83, "HISS": 0.71, "HSE06, relaxed": 0.83}, "barrier_eV": {"r²SCAN": 1.04, "HSE06": 1.07, "DD-PBE0": 1.06, "HISS": 1.02, "HSE06, relaxed": 1.07}, "barrier's_range_across_methods": {"eV": 0.06, "percent_of_their_mean": 5}, "zero-point_change_eV": 0.0, "rates": {"100 °C": {"prefactor_THz": 5.6, "log10_of_the_rate_per_second": {"r²SCAN": -1.2, "HSE06": -1.7, "DD-PBE0": -1.6, "HISS": -1.0, "HSE06, relaxed": -1.7}, "range_in_decades": 0.7}, "250 °C": {"prefactor_THz": 5.8, "log10_of_the_rate_per_second": {"r²SCAN": 2.8, "HSE06": 2.5, "DD-PBE0": 2.5, "HISS": 3.0, "HSE06, relaxed": 2.4}, "range_in_decades": 0.5}, "400 °C": {"prefactor_THz": 5.9, "log10_of_the_rate_per_second": {"r²SCAN": 5.0, "HSE06": 4.8, "DD-PBE0": 4.8, "HISS": 5.2, "HSE06, relaxed": 4.7}, "range_in_decades": 0.4}}}], "barriers_of_the_other_hops_that_were_found,_in_r²SCAN_at_the_lower_cutoff_eV": [1.3, 1.32, 1.51, 1.54, 2.24], "notes": ["While its hops were searched, it settled 0.50 eV under the first search's lowest form, in r²SCAN, and they start from there."]}, {"charge": "0", "start": {"it_is": "a peroxide ion", "bonds": ["O–O at 1.496 Å"], "its_anions": [{"atom": "O", "its_metals_(and_how_many_O_each_has)": "Ga at 2.12 Å (5 O), In at 2.23 Å (6 O)", "Bader_charge_e": -0.71}, {"atom": "O", "its_metals_(and_how_many_O_each_has)": "Ga at 1.94 Å (5 O), Zn at 1.97 Å (4 O)", "Bader_charge_e": -0.75}]}, "search": "36 relaxations at neighbouring places, 25 NEBs and 26 saddles, some of which may be the same", "hops": [{"hop": "the O–O bond passes to another pair of O", "saddles_on_the_way": 1, "film's_change": {"furthest_move": "O by 3.36 Å", "move_over_0.5_Å": "7 O", "bonds_broken": "1 In–O and 2 Ga–O", "bonds_made": "5 In–O, 1 Ga–O and 2 Zn–O"}, "saddle": {"its_unstable_mode_moves_most": "O", "bonds": ["O–O at 1.990 Å", "O–O at 1.904 Å"], "its_anions": [{"atom": "O", "its_metals_(and_how_many_O_each_has)": "Zn at 2.03 Å (4 O), In at 2.14 Å (6 O), In at 2.45 Å (6 O)", "Bader_charge_e": -1.04}, {"atom": "O", "its_metals_(and_how_many_O_each_has)": "Ga at 1.90 Å (5 O), Zn at 1.93 Å (4 O), In at 2.20 Å (7 O)", "Bader_charge_e": -1.02}, {"atom": "O", "its_metals_(and_how_many_O_each_has)": "In at 2.12 Å (6 O), In at 2.38 Å (6 O), In at 2.60 Å (7 O)", "Bader_charge_e": -0.71}], "moving_O's_metals": "In at 2.12 Å (6 O), In at 2.38 Å (6 O), In at 2.60 Å (7 O)", "atoms_within_3.5_Å_of_the_moving_O_xyz": "O 0.00 0.00 0.00; O -0.87 -1.48 -0.82; O 1.36 1.35 0.54; In 1.68 -1.07 0.72; In -0.60 2.22 0.64; Ga -2.48 -0.52 -0.48; O 1.87 -0.88 -1.54; In -0.23 -0.33 -2.57; Zn 2.11 1.17 -1.34; O -2.54 0.95 0.82; O -2.02 0.65 -1.99; O 0.99 -0.93 2.70; O 0.83 1.57 -2.69; Zn -0.25 -3.31 -0.63; O -1.02 1.91 2.72; O 1.13 -3.17 0.88", "imaginary_wavenumber_cm⁻¹": 290}, "end": {"it_is": "a peroxide ion", "bonds": ["O–O at 1.485 Å"], "its_anions": [{"atom": "O", "its_metals_(and_how_many_O_each_has)": "In at 2.16 Å (6 O), In at 2.48 Å (6 O)", "Bader_charge_e": -0.71}, {"atom": "O", "its_metals_(and_how_many_O_each_has)": "Zn at 2.12 Å (4 O), In at 2.12 Å (5 O)", "Bader_charge_e": -0.7}]}, "end_over_the_start_eV": {"r²SCAN": -0.37, "HSE06": -0.26, "DD-PBE0": -0.26, "HISS": -0.29}, "barrier_eV": {"r²SCAN": 1.16, "HSE06": 1.61, "DD-PBE0": 1.65, "HISS": 1.88, "HSE06, relaxed": 1.6}, "barrier's_range_across_methods": {"eV": 0.71, "percent_of_their_mean": 45}, "zero-point_change_eV": -0.05, "rates": {"100 °C": {"prefactor_THz": 160.0, "log10_of_the_rate_per_second": {"r²SCAN": -1.5, "HSE06": -7.6, "DD-PBE0": -8.1, "HISS": -11.1, "HSE06, relaxed": -7.4}, "range_in_decades": 9.6}, "250 °C": {"prefactor_THz": 140.0, "log10_of_the_rate_per_second": {"r²SCAN": 3.0, "HSE06": -1.4, "DD-PBE0": -1.7, "HISS": -3.9, "HSE06, relaxed": -1.3}, "range_in_decades": 6.9}, "400 °C": {"prefactor_THz": 140.0, "log10_of_the_rate_per_second": {"r²SCAN": 5.4, "HSE06": 2.1, "DD-PBE0": 1.8, "HISS": 0.1, "HSE06, relaxed": 2.1}, "range_in_decades": 5.3}}, "notes": ["At the end, relaxing in HSE06 led to another structure, with a move of 0.8 Å, so that has no value."]}], "barriers_of_the_other_hops_that_were_found,_in_r²SCAN_at_the_lower_cutoff_eV": [1.21, 1.26, 1.27, 1.38, 1.52, 1.76, 1.86], "notes": ["r²SCAN's search also met a minimum 0.44 eV under the start, with the defect 3.6 Å away and 10 of the atoms moved by over 0.5 Å.", "In r²SCAN, HSE06, DD-PBE0, HISS and relaxed HSE06, another charge's lowest form lies under the top of every hop that was found, so it may sooner change its charge in a film that has free electrons. Doing so in place may take more."]}], "note_on_the_runs": "A run of rough relaxations has up to four, with the time of all and the steps of the longest.", "run_times": ["rough r²SCAN relaxations of a search, in our DFT code, 21 runs (162 atoms): 250 to 2,519 s each on 4 vCPUs (AMD EPYC, Intel Xeon).", "rough r²SCAN bands, with their saddles and descents, in our DFT code, 60 runs (162 atoms): 172 to 5,640 s each on 4 vCPUs (AMD EPYC, Intel Xeon).", "r²SCAN saddle search and single point, in our DFT code, 3 runs (162 atoms): 321 to 637 s each on 8 vCPUs (AMD EPYC 9755, Intel Xeon).", "single points in HSE06, DD-PBE0, HISS, with the search for lower states, in our DFT code, 6 runs (162 atoms): 36 to 68 s each on one H100.", "HSE06 saddle search and single point, in our DFT code, 3 runs (162 atoms): 28 to 38 s each on one H100.", "r²SCAN relaxation and single point, in our DFT code, 3 runs (162 atoms): 170 to 451 s each on 8 vCPUs (AMD EPYC, Intel Xeon).", "HSE06 relaxation and single point, in our DFT code, 3 runs (162 atoms): 26 to 32 s each on one H100.", "the whole cell's rough r²SCAN force constants, by finite differences, in our DFT code, 6 runs (162 atoms): 165 to 229 s each on one H100.", "single points in r²SCAN, HSE06, DD-PBE0, HISS, with the search for lower states, in our DFT code, 2 runs (162 atoms): 39 to 47 s each on one H100."]}